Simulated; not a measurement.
{"property": "ideal tensile strength", "host": "SrTiO3", "host_structure": "cubic perovskite", "load": "tension along [1 0 0]", "series": ["Ideal strengths of cubic perovskite SrTiO3", "The ideal strength of cubic perovskite crystals in tension along [1 0 0]"], "definition": "The crystal is stretched along [1 0 0], which is z, with its atoms and the other five stresses relaxed. The x axis is along [0 1 0]. The ideal strength is the first peak of the true stress against the engineering strain, along a path that keeps the cell's periodicity and the symmetry that the load leaves. It is an upper bound for a crystal with no defects, and real ones usually fail far below it.", "method": "r²SCAN, PBEsol and RPBE each relaxed the crystal and followed its own path, in VASP 6.6.1 (a patched build), in a cell of 5 atoms with 256 k-points and Gaussian smearing of 0.07 eV. All values are from plane waves to 600 eV and the PAW datasets Sr_sv_GW, Ti_sv_GW and O_GW_new. Stresses were corrected for the basis's Pulay stress. An optimiser of ours relaxed whatever the load's symmetry leaves free, until what was left should change the stress by about 1% or 0.02 GPa, though a point, even the peak, can be some 6% high where the crystal is about to give way. The highest point was then nudged, within that symmetry, and relaxed again more tightly. A fall of under 2% or 0.03 GPa isn't counted as a peak. The peak is the highest calculated point, so its strain can be off by half a step, and its stress can be about 2% low. HSE06 is a single point at r²SCAN's peak, on 54 k-points. Its stress is the slope of its energy along that path, with r²SCAN's change to the finer mesh added, so it only estimates its own peak. The runs had no spin. Gaps are those on the k-mesh. There is no spin–orbit coupling, zero-point motion or temperature.", "known_errors": "On the cases calculated so far, the main method missed its check against published measurements, most of them taken from abstracts or at second hand: the limit in tension should be at least the strength of the best whiskers, nanowires and sheets, and was 2.4 times that at the median of 31 axes. But it was over 10% below in 5, mostly fcc metals along [1 1 0], whose measurements are themselves doubtful. Over all, the order was right in 84% of the pairs whose measurements differ by over 30%. In a sample of cases, a finer k-mesh with less smearing moved most peaks by under 1%, but several metals' by up to 7%. Where a curve pauses, the mesh can also decide whether that pause counts as the first peak, and so change the value severalfold. Single points in a second code, our DFT code, on the same structures gave most peak stresses within 2%, and all over 1 GPa within 6%. Where PBEsol's peak was estimated in the same way as HSE06's, as a test, it missed that functional's own by 1% at the median, but by over 10% in a few cases.", "doubts": ["Some of these results are doubtful; see the notes after them."], "peak_stress_GPa": {"r2SCAN": 24.6, "PBEsol": 24.2, "RPBE": 18.5, "HSE06": 23.9}, "agreement": "The methods span 6.1 GPa, or 27% of their mean size.", "strain_at_the_peak_percent": {"r2SCAN": 22.5, "PBEsol": 22.5, "RPBE": 22.5}, "how_the_path_ends": {"r2SCAN, PBEsol and RPBE": "The stress passes through a smooth peak."}, "earlier_instability": "Whether a distortion that the path forbids sets in earlier wasn't tested.", "unstrained_crystal": {"space_group": "Pm-3m (221)", "conventional_cell_to_which_the_indices_refer": {"r2SCAN": {"a_ang": 3.906}, "PBEsol": {"a_ang": 3.892}, "RPBE": {"a_ang": 3.972}}, "structure_r2SCAN": {"cell_ang": [[0.0, 0.0, 3.906], [3.906, 0.0, 0.0], [0.0, 3.906, 0.0]], "atoms_ang": ["Sr 0.000 0.000 0.000", "Ti 1.953 1.953 1.953", "O 1.953 0.000 1.953", "O 1.953 1.953 0.000", "O 0.000 1.953 1.953"]}}, "path_r2SCAN": {"columns": ["strain_percent", "stress_GPa", "energy_meV_per_atom", "volume_change_percent", "strain_along_x_percent", "strain_along_y_percent", "the_Ti–O_bond_that_stretches_most_ang", "gap_eV"], "rows": ["0.0 | 0.0 | 0.0 | 0.0 | 0.0 | 0.0 | 1.953 | 2.25", "1.0 | 2.86 | 1.1 | 0.5 | -0.2 | -0.2 | 1.973 | 2.22", "2.5 | 6.66 | 6.4 | 1.4 | -0.6 | -0.6 | 2.002 | 2.16", "5.0 | 11.8 | 23.6 | 2.8 | -1.1 | -1.1 | 2.051 | 2.08", "7.5 | 15.8 | 48.8 | 4.3 | -1.5 | -1.5 | 2.1 | 2.01", "10.0 | 18.8 | 80.1 | 5.8 | -1.9 | -1.9 | 2.149 | 1.94", "12.5 | 21.1 | 115.8 | 7.4 | -2.3 | -2.3 | 2.197 | 1.88", "15.0 | 22.6 | 154.7 | 9.1 | -2.6 | -2.6 | 2.246 | 1.82", "17.5 | 23.7 | 195.5 | 10.8 | -2.9 | -2.9 | 2.295 | 1.76", "20.0 | 24.3 | 237.6 | 12.5 | -3.2 | -3.2 | 2.344 | 1.72", "22.5 | 24.6 | 280.3 | 14.3 | -3.4 | -3.4 | 2.393 | 1.67", "25.0 | 24.6 | 323.1 | 16.1 | -3.6 | -3.6 | 2.442 | 1.63", "27.5 | 24.4 | 365.4 | 18.0 | -3.8 | -3.8 | 2.49 | 1.59", "30.0 | 24.0 | 407.1 | 19.8 | -4.0 | -4.0 | 2.539 | 1.55"]}, "path_PBEsol_strain_percent_and_stress_GPa": "0.0 0.0; 1.0 2.85; 2.5 6.66; 5.0 11.8; 7.5 15.7; 10.0 18.7; 12.5 20.9; 15.0 22.4; 17.5 23.4; 20.0 24.0; 22.5 24.2; 25.0 24.1; 27.5 23.9; 30.0 23.4", "path_RPBE_strain_percent_and_stress_GPa": "0.0 -0.01; 1.0 2.25; 2.5 5.23; 5.0 9.21; 7.5 12.3; 10.0 14.5; 12.5 16.1; 15.0 17.2; 17.5 17.9; 20.0 18.3; 22.5 18.5; 25.0 18.4; 27.5 18.1; 30.0 17.8", "at_the_highest_stress_r2SCAN": {"space_group": "P4/mmm (123)", "stresses_xx_yy_zz_yz_xz_xy_GPa_tension_positive": [0.03, 0.03, 24.6, 0.0, 0.0, 0.0], "bonds_in_the_cell_with_their_lengths_unstrained_and_here_ang": ["2 Ti–O: 1.95 to 2.39", "8 Sr–O: 2.76 to 3.05", "4 Ti–O: 1.95 to 1.89", "4 Sr–O: 2.76 to 2.67"], "structure": {"cell_ang": [[0.0, 0.0, 4.785], [3.774, 0.0, 0.0], [0.0, 3.774, 0.0]], "atoms_ang": ["Sr 0.000 0.000 0.000", "Ti 1.887 1.887 2.393", "O 1.887 0.000 2.393", "O 1.887 1.887 0.000", "O 0.000 1.887 2.393"]}}, "gaps_there_on_HSE06's_mesh_eV": {"HSE06": 2.79, "r2SCAN": 1.66}, "notes_on_the_results": {"doubts": ["In r²SCAN this structure is unstable, or nearly so, even with no load: its lowest phonon is 2.88i THz at Γ, and its stiffness's least eigenvalue 123 GPa. So the values are those of a crystal that may distort only as far as its cell and symmetry allow."]}, "run_times": ["r²SCAN relaxation of the crystal, in VASP (5 atoms): 111 s on 16 vCPUs (AMD EPYC).", "r²SCAN relaxations along the path, in VASP (5 atoms): 407 s on 16 vCPUs (Intel Xeon).", "HSE06 single point at the peak, in VASP (5 atoms): 301 s on 32 vCPUs (Intel Xeon).", "r²SCAN single point at the peak, in VASP (5 atoms): 36 s on 16 vCPUs (AMD EPYC).", "r²SCAN phonons and stiffness of the unstrained crystal, in VASP (20 atoms): 211 s on 32 vCPUs (AMD EPYC).", "PBEsol relaxation of the crystal, in VASP (5 atoms): 20 s on 16 vCPUs (AMD EPYC).", "PBEsol relaxations along the path, in VASP (5 atoms): 213 s on 16 vCPUs (AMD EPYC).", "RPBE relaxation of the crystal, in VASP (5 atoms): 35 s on 16 vCPUs (AMD EPYC).", "RPBE relaxations along the path, in VASP (5 atoms): 233 s on 16 vCPUs (AMD EPYC)."]}